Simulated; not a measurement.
{"formula": "Ti3Pt4Si4", "space_group": "Immm", "property": "plasma frequency and Fermi velocity", "method": {"name": "r²SCAN", "program": "The DFT code and BoltzTraP2 26.3.1", "known_error": "In our tests on 28 metals, its plasma frequencies missed the measured ones by 13% in the median and were mostly too high, most of all in the magnets Fe and FeSn, at 1.7 and 2.6 times the measured."}, "notes": ["BoltzTraP2 interpolated the bands from 1313 irreducible k-points. The sums over the Fermi surface are at 300 K, without spin–orbit coupling, averaged over magnetic domains. The plasma frequency is Drude's, unscreened. All electrons are taken to have one mean free path λ, which isn't calculated. Correlations that make electrons heavier are left out.", "These are the figures of the magnetic order that is given, and can change much with that order.", "The remaining notes are on the crystal's structure and ground state.", "r²SCAN can give a metal moments that are too large, or that the real one lacks, and can choose the wrong order."], "structure": {"cell": {"a": 3.88, "b": 6.793, "c": 12.68}, "sites": [["Ti", "2a", 0, 0, 0], ["Ti", "4j", 0.5, 0, 0.3864], ["Pt", "8l", 0, 0.2942, 0.3291], ["Si", "4h", 0, 0.1779, 0.5], ["Si", "4i", 0, 0, 0.218]], "relaxed_in": "r²SCAN", "starting_structure": "a guess, made by putting other elements into a known structure and scaling its cell"}, "values": {"plasma_frequency_eV": 1.83, "rms_fermi_velocity_1e5_m_per_s": 1.97, "resistivity_times_mean_free_path_1e-16_ohm_m2": 31.8, "lowest_plasma_frequency_eV": 1.73, "highest_plasma_frequency_eV": 1.96, "resistivity_times_mean_free_path_along_best_axis_1e-16_ohm_m2": 25.9, "resistivity_times_mean_free_path_along_worst_axis_1e-16_ohm_m2": 36.8}, "ground_state": {"method": "r²SCAN", "program": "dft", "energy_above_hull_meV_per_atom": 99, "magnetic_order": "antiferromagnetic"}, "notes_on_the_results": {"notes": ["The plasma frequency is 1.96 eV along b, 1.80 along a and 1.73 along c, with a root mean square of 1.83. On their own k-mesh, these sums have 0.50 states per eV and atom at the Fermi level.", "The resistivity times λ is 25.9 × 10⁻¹⁶ Ω m² along b, 35.0 along c and 36.8 along a, with a harmonic mean of 31.8."]}, "run_times": {"this_property": ["r²SCAN single point with band energies, 9 runs (22 atoms, 280 k-points, spin-polarised): from 65 s (bands at 72 k-points) to 2.2 min (bands at 320 k-points) on 16 vCPUs, summing to 15 min.", "BoltzTraP2, band interpolation and Boltzmann transport, 4 runs (22 atoms): from 4 s (16 bands, 72 irreducible k-points) to 11 s (20 bands, 1,313 irreducible k-points) on 4 vCPUs (AMD EPYC), summing to 25 s.", "Together these used 4.1 vCPU-hours."]}}